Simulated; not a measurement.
{"formula": "RaLa2CoS5", "space_group": "I4/mcm", "property": "magnetic ordering temperature, exchange couplings and magnons", "method": {"name": "r²SCAN fit to collinear orders' energies, with a classical Monte Carlo", "program": "The DFT code and UppASD 6.0.2", "known_error": "On insulators in our tests, it came within a quarter of the measured ordering temperature for 8 of 17, and was mostly too high."}, "notes": ["The couplings are from the energies of collinear orders, with the relaxed crystal held. 11 runs were made, in cells of up to 36 atoms. The k-meshes have 15 to 27 points.", "The magnons are from linear spin-wave theory without anisotropy.", "The Curie–Weiss temperature is much rougher than an ordering temperature, and can have the wrong sign where couplings compete.", "A coupling's neighbours are the number of such pairs that an atom of its first site has, on average.", "With the same couplings, quantum spins S would have mean-field and Curie–Weiss temperatures (S + 1)/S times as large as these classical ones.", "The values leave out spin–orbit coupling.", "The remaining notes are on the crystal's structure and ground state.", "Nearly all the compounds of Ra from which the hull is built are copies of like elements' compounds, so a missing competing phase is likelier than usual.", "r²SCAN can choose the wrong magnetic order, or give one to a crystal that really has none."], "caution": "Some of these results are doubtful; see the notes after them.", "structure": {"cell": {"a": 8.029, "c": 13.708}, "sites": [["Ra", "4a", 0, 0, 0.25], ["La", "8h", 0.165, 0.665, 0], ["Co", "4b", 0, 0.5, 0.25], ["S", "4c", 0, 0, 0], ["S", "16l", 0.1449, 0.6449, 0.3639]], "relaxed_in": "r²SCAN", "starting_structure": "a guess, made by putting other elements into another crystal's structure, with its cell estimated from like compounds, by learned potentials and a fit to DFT's volumes"}, "values": {"neel_temperature_K": 30, "mean_field_temperature_K": 42, "curie_weiss_temperature_K": -42, "model_keeps_the_order": true, "magnon_bandwidth_meV": 7.2, "fastest_magnon_speed_km_per_s": 4.8, "slowest_magnon_speed_km_per_s": 3.4, "mean_spins_with_what_they_induce_μB": {"Co": 3.0}, "chief_couplings": [{"pair": "Co–Co", "distance_Å": 5.68, "neighbours": 4, "spins": "opposed", "J_meV": -1.61}, {"pair": "Co–Co", "distance_Å": 6.85, "neighbours": 2, "spins": "opposed", "J_meV": -2.19}]}, "ground_state": {"method": "r²SCAN", "program": "dft", "energy_above_hull_meV_per_atom": 0, "magnetic_order": "antiferromagnetic"}, "notes_on_the_results": {"notes": ["They are fitted to E = −Σ J e·e over pairs of unit vectors, so a positive J favours parallel spins. There are 4 couplings, out to 8.9 Å, which take in those of longer bonds. Of the couplings, 2 are too small to tell from none, and taken as none. The fit misses the energies by 0.33 meV per spin, where those energies span 11 meV per spin. So large a misfit could hide weak couplings that matter, so the results are rough.", "All of one atom's couplings add up to: Co +10.8 meV. In such a sum each counts as positive where it favours this order. In the model, parallel spins lie 11 meV per spin above this order, with the structure held.", "In the model this order is stable against every small turn, so no spiral, canting or other order lies lower.", "The remaining notes are on the crystal's structure and ground state.", "Without a U, the gap in r²SCAN of a compound with moments on an open d shell can be several times too narrow."]}, "run_times": {"this_property": ["r²SCAN single point, 2 runs (18 atoms, 3×3×3 k-mesh, spin-polarised): 91 s to 2.0 min each on 4 vCPUs (Intel Xeon).", "r²SCAN single point, 9 runs (36 atoms, spin-polarised): from 26 s (18 k-points) to 98 s (15 k-points) on 16 vCPUs, summing to 8.4 min.", "UppASD, classical Heisenberg Monte Carlo temperature scan with the model's ground state and spin waves (2 spins and 6 couplings per cell, supercells of some thousands of spins): 22 s on 16 vCPUs (AMD EPYC).", "Together these used 2.6 vCPU-hours."]}}